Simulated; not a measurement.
{"series": "Te at the Σ9 (221)[1-10] symmetric tilt boundary of fcc metals", "what_changes": "the host", "about": "These values are gathered from the members' own records, and the series may have further members that aren't given here. A pair of members is compared in the methods that have both. The methods disagree on it if two put it in opposite orders, each by more than any stated margin, and it's otherwise too close to tell if one is within that margin. Signs are counted likewise. A percentage is null where the mean size is within the margin. Agreement between methods doesn't show that they're right.", "quantities": [{"quantity": "segregation energy, in eV: the guest's lowest form at the boundary less its lowest in the bulk, so negative where it's bound", "methods_and_checks": [{"for": ["Ni"], "about": "In our tests on 14 cases in metals, twice the area moved the lowest segregation energy by 0.04 eV on average (6% of the mean size, and at most 0.20 eV), and the change in the work of separation by 0.05 eV on average (5% of the mean size, and at most 0.39 eV). Harder searches on other potentials found a form over 0.05 eV lower, in the bulk or at the boundary, in none of 40 random cases, and on the faces in 1 of 40. This sort missed its lab check, of segregation energies in metals. Differences between guests' enthalpies in one metal were off by 0.43 eV, or 139% of their measured size. The median of three of our higher-energy boundaries stood for a polycrystal. Ours is the lowest site's energy at 0 K, while a measurement is made hot, and averages over many sites."}, {"for": ["Cu", "Ag"], "about": "r²SCAN relaxations, from a learned potential's search, with the other methods as single points on those structures, scaled to their own lattices. They're at 0 K, with one guest in a small periodic cell. In our tests on 14 cases in metals, twice the area moved the lowest segregation energy by 0.04 eV on average (6% of the mean size, and at most 0.20 eV), and the change in the work of separation by 0.05 eV on average (5% of the mean size, and at most 0.39 eV). Harder searches on other potentials found a form over 0.05 eV lower, in the bulk or at the boundary, in none of 40 random cases, and on the faces in 1 of 40. This sort missed its lab check, of segregation energies in metals. Differences between guests' enthalpies in one metal were off by 0.43 eV, or 139% of their measured size. The median of three of our higher-energy boundaries stood for a polycrystal. Ours is the lowest site's energy at 0 K, while a measurement is made hot, and averages over many sites."}], "members": [{"member": "Ni"}, {"member": "Cu", "r²SCAN": -0.57, "PBEsol": -0.49, "RPBE": -0.44}, {"member": "Ag", "r²SCAN": -0.34, "PBEsol": -0.34, "RPBE": -0.27}]}, {"quantity": "change in the ideal work of separation, in eV for each guest, when the boundary is parted into two free faces, with the guest in its lowest form on or just under either face", "methods_and_checks": [{"for": ["Ni"], "about": "In our tests on 14 cases in metals, twice the area moved the lowest segregation energy by 0.04 eV on average (6% of the mean size, and at most 0.20 eV), and the change in the work of separation by 0.05 eV on average (5% of the mean size, and at most 0.39 eV). Harder searches on other potentials found a form over 0.05 eV lower, in the bulk or at the boundary, in none of 40 random cases, and on the faces in 1 of 40. This sort passed its lab check, of the sign of a guest's effect on cohesion in metals. Most of those measurements are loose, and the size of the change is unchecked."}, {"for": ["Cu", "Ag"], "about": "r²SCAN relaxations, from a learned potential's search, with the other methods as single points on those structures, scaled to their own lattices. They're at 0 K, with one guest in a small periodic cell. In our tests on 14 cases in metals, twice the area moved the lowest segregation energy by 0.04 eV on average (6% of the mean size, and at most 0.20 eV), and the change in the work of separation by 0.05 eV on average (5% of the mean size, and at most 0.39 eV). Harder searches on other potentials found a form over 0.05 eV lower, in the bulk or at the boundary, in none of 40 random cases, and on the faces in 1 of 40. This sort passed its lab check, of the sign of a guest's effect on cohesion in metals. Most of those measurements are loose, and the size of the change is unchecked."}], "members": [{"member": "Ni"}, {"member": "Cu", "r²SCAN": -2.65, "PBEsol": -2.4, "RPBE": -2.17}, {"member": "Ag", "r²SCAN": -1.36, "PBEsol": -1.25, "RPBE": -0.99}]}]}